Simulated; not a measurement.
{"formula": "ZrNi6Ga", "space_group": "P4/mmm", "property": "plasma frequency and Fermi velocity", "method": {"name": "r²SCAN", "program": "The DFT code and BoltzTraP2 26.3.1", "known_error": "In our tests on 28 metals, its plasma frequencies missed the measured ones by 13% in the median and were mostly too high, most of all in the magnets Fe and FeSn, at 1.7 and 2.6 times the measured."}, "notes": ["BoltzTraP2 interpolated the bands from 500 irreducible k-points. The sums over the Fermi surface are at 300 K, without spin–orbit coupling. The plasma frequency is Drude's, unscreened. All electrons are taken to have one mean free path λ, which isn't calculated. Correlations that make electrons heavier are left out.", "These are the figures of the magnetic order that is given, and can change much with that order."], "caution": "The crystal's structure or ground state is in some doubt; see the notes after the results.", "structure": {"cell": {"a": 3.673, "c": 7.071}, "sites": [["Zr", "1a", 0, 0, 0], ["Ni", "1c", 0.5, 0.5, 0], ["Ni", "1d", 0.5, 0.5, 0.5], ["Ni", "4i", 0, 0.5, 0.2654], ["Ga", "1b", 0, 0, 0.5]], "relaxed_in": "r²SCAN", "starting_structure": "a guess, made by putting other elements into another crystal's structure, and relaxing or resizing it with learned potentials"}, "values": {"plasma_frequency_eV": 2.89, "rms_fermi_velocity_1e5_m_per_s": 2.63, "resistivity_times_mean_free_path_1e-16_ohm_m2": 20.6, "lowest_plasma_frequency_eV": 2.79, "highest_plasma_frequency_eV": 2.94, "resistivity_times_mean_free_path_along_best_axis_1e-16_ohm_m2": 19.6, "resistivity_times_mean_free_path_along_worst_axis_1e-16_ohm_m2": 21.1, "spin_polarisation_of_current_percent": 5}, "ground_state": {"method": "r²SCAN", "program": "dft", "energy_above_hull_meV_per_atom": 8, "magnetic_order": "ferromagnetic"}, "notes_on_the_results": {"notes": ["The plasma frequency is 2.94 eV in the ab plane and 2.79 along c, with a root mean square of 2.89.", "The resistivity times λ is 21.1 × 10⁻¹⁶ Ω m² in the ab plane and 19.6 along c, with a harmonic mean of 20.6.", "The mean plasma frequency is 2.10 eV for the majority spin and 1.99 eV for the minority spin, which add in squares. In these sums the two spins have 0.07 and 0.48 states per eV and atom, with root-mean-square velocities of 5.42 and 1.93 × 10⁵ m/s. With one relaxation time, the current's spin polarisation is 5%, in favour of the majority spin.", "The remaining notes are on the crystal's structure and ground state.", "DFT often gives a metal weak moments that the real one lacks, so this one's may not be real."]}, "run_times": {"this_property": ["r²SCAN single point with band energies, 5 runs (8 atoms, 968 k-points, spin-polarised): from 12 s (bands at 90 k-points) to 23 s (bands at 320 k-points) on 16 vCPUs (AMD EPYC), summing to 93 s.", "BoltzTraP2, band interpolation and Boltzmann transport, 3 runs (8 atoms, 16 bands): from 7 s (90 irreducible k-points) to 9 s (500 irreducible k-points) on 4 vCPUs (Intel Xeon), summing to 23 s.", "Together these used 26 vCPU-minutes."]}}